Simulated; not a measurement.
{"formula": "La2AuGa10", "space_group": "I4/mmm", "property": "Bader charges", "method": {"name": "r²SCAN, with Bader's analysis of the density", "program": "our DFT code", "known_error": "In our tests on over 100 crystals, our DFT code's and VASP's mean charges of an element differed by 0.01 e in the median, and by about 0.3 e at most, in perchlorates, where our DFT code's match a calculation with all the electrons."}, "notes": ["Sites are numbered by element in the order of the structure's list, and are given only where an element's atoms differ by 0.05 e or more.", "A Bader charge is not an oxidation state: in a salt it's usually smaller, and in an alloy it also counts how the atoms share the space.", "Our own script averages the atoms' charges, and gives any maximum of the density on a bond between two like atoms of a non-metal or metalloid to those atoms.", "Electrons between the atoms, as in an electride, count as an atom's unless the density has a maximum there.", "The values leave out spin–orbit coupling."], "values": {"mean_charges_e": {"La": 1.5, "Au": -1.14, "Ga": -0.19}, "charges_of_unlike_sites_e": {"Ga1": -0.3, "Ga2": -0.42, "Ga3": -0.44, "Ga4": 0.12}, "mean_basin_volumes_Å3": {"La": 23.4, "Au": 23.1, "Ga": 19.0}}, "structure": {"cell": {"a": 4.501, "c": 25.668}, "sites": [["La", "4e", 0, 0, 0.1477], ["Au", "2a", 0, 0, 0], ["Ga", "4d", 0, 0.5, 0.25], ["Ga", "4e", 0, 0, 0.3012], ["Ga", "4e", 0, 0, 0.3965], ["Ga", "8g", 0, 0.5, 0.0531]], "relaxed_in": "r²SCAN", "starting_structure": "a guess, made by putting other elements into another crystal's structure, and relaxing or resizing it with learned potentials"}, "ground_state": {"method": "r²SCAN", "program": "our DFT code", "energy_above_hull_meV_per_atom": 0, "magnetic_order": "none"}, "run_times": {"this_property": ["Our DFT code, r²SCAN single point with Bader charges (13 atoms, 400 k-points): 52 s on 4 vCPUs (AMD EPYC)."]}}